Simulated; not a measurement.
{"material": "I4₁/amd Zr₉S₂(110) on P6₃/mmc WSe₂(0001)", "family": "metals on semiconductors and insulators", "design": {"substrate": "WSe2", "film": "Zr9S2", "fit": 1}, "method": "One abrupt interface between two stoichiometric slabs in vacuum, at 0 K, with the film strained to the substrate. Indices are on the axes of each space group's standard setting. Each crystal was relaxed beforehand in r²SCAN+rVV10 in VASP. The learned potential PET-MAD ranked its faces and endings, and with D3 chose the arrangement, and but for magnetic metals and some other magnets set the film's thinning and inner displacements and each slab's far face, which DFT holds as they are. r²SCAN+rVV10 in our DFT code (PAW, 480 eV, dipole correction) relaxed up to 6 Å on each side of the interface, and the same atoms of each slab alone, for up to three pairs of endings. The values are those of the pair with the highest work of separation less the cost of its two cuts, which is the potential's less what the bare slabs gain in DFT. Band edges are those of the unstrained bulk crystals in HSE06, plus any spin–orbit shift from r²SCAN in VASP, lined up by the atoms' potentials in each slab's middle, and followed to the interface along any field there.", "check_against_measurements": {"summary": "The barriers were compared with published measurements on 249 pairs, whatever face was measured and with a pair's two barriers related by its measured gap, and were 0.45 eV off for electrons and 0.53 for holes (root mean square), with the largest misses on wide gaps. Their differences between two substrates under one metal beat predicting none, though for electrons only narrowly without the gaps of over 5 eV, but those between two metals on one substrate didn't: they were 0.44 eV off against 0.38, though 70% of those measured at 0.2 eV or more had the right sign. The works were compared with those of 62 pairs, mostly from liquid drops on ceramics or glass and then raised by 28% (the median by which the solid metals' calculated surface energies exceed their liquids' measured surface tensions), and were 0.76 J/m² too high on average, most of all on nitrides, SiC and diamond, and their differences were worse than predicting none (1.04 against 0.54 J/m²). The dipole is unchecked. Where two metals' barriers were calculated to differ by 0.65 eV or more, the measured difference was typically a third of that, so a ranking of metals is the calculation's, and may not hold in real contacts. The 25 electron barriers that were calculated at 0.6 eV or less, with 1.5 eV or more for holes, were 0.5 eV too low on average. About a fifth of the library was added after this comparison: most of its magnets, ordered alloys and semimetals, every crystal of over 24 atoms, and those with Pr, Nd or a noble gas. Eleven electron barriers with those metals, seven of them Cr's, were then 0.77 eV off, or 0.43 without Cr on BN, which was 2.2 eV too low. Three more were stopped unfinished.", "properties": {"electron barrier": {"bar": "missed, with an error in a change of substrate of 0.63 eV, against a bar of 0.40 and 1.31 for predicting no change", "least_change_taken_as_resolved": "0.65 eV"}, "hole barrier": {"bar": "missed, with an error in a change of substrate of 0.80 eV, against a bar of 0.40 and 1.71 for predicting no change", "least_change_taken_as_resolved": "0.8 eV"}}, "failed": {"a barrier's change between two metals on one substrate": "an error of 0.44 eV, against a bar of 0.40 and 0.38 for predicting no change", "work of separation": "an error in a change of 1.04 J/m², against a bar of 0.45 and 0.54 for predicting no change"}}, "known_limit": "Against measurements of liquid metals on crystals with a gap, this method's works of separation did worse than predicting no change. They are those of ideal, clean faces, and can be many times the measured ones, above all on diamond, SiC and nitrides.", "warnings": ["Only those faces of Zr₉S₂ that have small cells were tried, so it may have one of lower energy.", "Nothing tests how far the two crystals would react in time, or whether this interface could be grown. Other faces, endings or oxygen contents can give very different values."], "substrate": {"formula": "WSe2", "space_group": "P6_3/mmc", "lattice_lengths_A": [3.299, 3.299, 13.083], "face": "(0001)", "cells_in_the_ending": 1, "outer_planes_before_relaxing": "Se, W at 1.7 Å", "on_the_relaxed_bare_face": "each element's outermost atom lies at a depth of 0.0 Å for Se and 1.7 Å for W", "hse06_gap_eV": 1.42, "r2scan_rvv10_gap_without_spin_orbit_coupling_eV": 1.12, "spin_orbit_coupling_included": true, "bare_ionisation_energy_eV": 5.12, "bare_electron_affinity_eV": 3.7}, "film": {"formula": "Zr9S2", "space_group": "I4_1/amd", "lattice_lengths_A": [9.785, 9.785, 19.189], "face": "(110)", "cells_in_the_ending": 1, "outer_planes_before_relaxing": "Zr₄, Zr₂ at 0.5 Å, Zr₂ at 0.9 Å, Zr₄ at 1.3 Å", "on_the_relaxed_bare_face": "each element's outermost atom lies at a depth of 0.0 Å for Zr and 2.1 Å for S", "note": "The lattice lengths are the unstrained crystal's, and the bare levels the strained film's.", "bare_work_function_eV": 3.48}, "fit": "1 cell of Zr₉S₂(110) on 14 of WSe₂(0001), with [1-1-1] along [01-10], in 132.0 Å² and 256 atoms; the film is strained by +4.4% and −4.8% in the plane and +0.6% along its normal", "values": {"electron_barrier_eV": 0.63, "hole_barrier_eV": 0.79, "work_of_separation_J_per_m2": 1.16, "shortest_distance_across_A": 2.64, "interface_dipole_eV": -0.85}, "standard_errors": {"work_of_separation_J_per_m2": 0.08, "electron_barrier_eV": 0.07, "hole_barrier_eV": 0.07, "interface_dipole_eV": 0.07}, "definitions": {"electron_barrier_eV": "The substrate's conduction edge less the Fermi level.", "hole_barrier_eV": "The Fermi level less the substrate's valence edge.", "work_of_separation_J_per_m2": "The energy to part the interface into two relaxed slabs, with the film still strained.", "shortest_distance_across_A": "The shortest distance between an atom of the substrate and one of the film.", "interface_dipole_eV": "How far joining raises the film's levels against the substrate's, from where a common vacuum level puts them.", "standard_errors": "Rough allowances for tied endings, a field in a slab, charge in r²SCAN's bands or a semimetal's gap on the k-mesh. They aren't statistical, and leave out the method's own error."}, "search": ["the learned potential PET-MAD, with D3's dispersion, relaxed 30 placings of 3 pairs of endings, and has a work of separation of 1.37 J/m² for this one", "WSe₂ ends, before relaxing and in one cell of its face, in Se, W at 1.7 Å", "Zr₉S₂ ends, before relaxing and in one cell of its face, in Zr₄, Zr₂ at 0.5 Å, Zr₂ at 0.9 Å, Zr₄ at 1.3 Å"], "other_endings": ["in the same DFT with Zr₉S₂ ending in Zr₂, Zr₄ at 0.8 Å, Zr₂S at 1.5 Å, Zr₂S₂ at 1.9 Å, which ranks 0.05 J/m² behind: electron barrier 0.49 eV, hole barrier 0.92 eV, dipole −0.71 eV and work of separation 1.00 J/m², with a bare work function of 3.49 eV for Zr₉S₂ and Zr–Se nearest across (its joined cell's furthest atom, of Zr, moved 0.49 Å)", "in the same DFT with Zr₉S₂ ending in Zr₂S, Zr₂S₂ at 0.5 Å, Zr₂S at 0.9 Å, Zr₄ at 1.6 Å, which ranks 0.34 J/m² behind: electron barrier 0.38 eV, hole barrier 1.04 eV, dipole −0.87 eV and work of separation 0.79 J/m², with a bare work function of 3.22 eV for Zr₉S₂ and Zr–Se nearest across (its joined cell's furthest atom, of Zr, moved 0.71 Å)", "another pair of endings ties with the first, in this ranking or in the potential's alone, so its values could have come first"], "bonding": "shortest distance across 2.64 Å (Zr–Se, the film's atom first); contacts within 1.17 times their covalent radii and 0.7 Å of both atoms' shortest: Zr–Se 17.4 per nm² at 2.64–3.23 Å", "structure": {"cell_A": [[-9.898, -5.715, 0.0], [3.299, -11.429, 0.0], [0.0, 0.0, 51.2]], "symbols": "Se W Se Se W Se Se W Se Se W Se Se W Se Se W Se Se W Se Se W Se Se W Se Se W Se Se W Se Se W Se Se W Se Se W Se Se W Se Se W Se Se W Se Se W Se Se W Se Se W Se Se W Se Se W Se Se W Se Se W Se Se W Se Se W Se Se W Se Se W Se Se W Se Se W Se Se W Se Se W Se Se W Se Se W Se Se W Se Se W Se Se W Se Se W Se Se W Se Se W Se Se W Se Se W Se Se W Se Se W Se Se W Se Se W Se Se W Se Se W Se Se W Se Se W Se Se W Se Se W Se Se W Se Se W Se Se W Se Se W Se Zr Zr S Zr Zr S S S Zr Zr Zr Zr Zr Zr Zr Zr Zr Zr Zr Zr Zr Zr Zr Zr S Zr Zr S S S Zr Zr Zr Zr Zr Zr Zr Zr Zr Zr Zr Zr Zr Zr Zr Zr S Zr Zr S S S Zr Zr Zr Zr Zr Zr Zr Zr Zr Zr Zr Zr Zr Zr Zr Zr S Zr Zr S S S Zr Zr Zr Zr Zr Zr Zr Zr Zr Zr Zr Zr Zr Zr", "substrate_atoms": 168, "positions_from_the_learned_potential_A": [[-3.29, -13.34, 6.6], [-4.95, -12.39, 8.26], [-3.3, -13.34, 9.92], [-4.95, -12.38, 13.24], [-3.3, -13.33, 14.9], [-4.95, -12.38, 16.57], [-3.3, -13.33, 19.78], [-4.95, -12.38, 21.45], [-3.3, -13.33, 23.11], [-4.94, -12.4, 26.39], [-3.31, -13.33, 28.11], [-4.96, -12.36, 29.77], [-4.94, -10.48, 6.6], [-6.59, -9.53, 8.26], [-4.95, -10.48, 9.92], [-6.6, -9.52, 13.24], [-4.95, -10.48, 14.9], [-6.6, -9.52, 16.57], [-4.95, -10.48, 19.78], [-6.6, -9.52, 21.45], [-4.95, -10.48, 23.11], [-6.63, -9.51, 26.43], [-4.95, -10.51, 28.03], [-6.61, -9.53, 29.63], [-6.59, -7.63, 6.6], [-8.24, -6.67, 8.26], [-6.59, -7.63, 9.92], [-8.25, -6.67, 13.24], [-6.6, -7.62, 14.9], [-8.25, -6.67, 16.57], [-6.6, -7.62, 19.78], [-8.25, -6.67, 21.45], [-6.6, -7.62, 23.11], [-8.25, -6.66, 26.37], [-6.6, -7.55, 28.07], [-8.28, -6.66, 29.74], [-1.64, -10.48, 6.6], [-3.3, -9.53, 8.26], [-1.65, -10.48, 9.92], [-3.3, -9.52, 13.24], [-1.65, -10.48, 14.9], [-3.3, -9.52, 16.57], [-1.65, -10.48, 19.78], [-3.3, -9.52, 21.45], [-1.65, -10.48, 23.11], [-3.28, -9.49, 26.43], [-1.6, -10.5, 28.06], [-3.3, -9.52, 29.63], [-3.29, -7.63, 6.6], [-4.95, -6.67, 8.26], [-3.3, -7.63, 9.92], [-4.95, -6.67, 13.24], [-3.3, -7.62, 14.9], [-4.95, -6.67, 16.57], [-3.3, -7.62, 19.78], [-4.95, -6.67, 21.45], [-3.3, -7.62, 23.11], [-4.96, -6.63, 26.39], [-3.34, -7.54, 28.09], [-4.99, -6.69, 29.84], [-4.94, -4.77, 6.6], [-6.59, -3.82, 8.26], [-4.95, -4.77, 9.92], [-6.6, -3.81, 13.24], [-4.95, -4.76, 14.9], [-6.6, -3.81, 16.57], [-4.95, -4.76, 19.78], [-6.6, -3.81, 21.45], [-4.95, -4.76, 23.11], [-3.3, -15.22, 26.4], [-5.08, -4.81, 28.12], [-3.38, -15.2, 29.86], [1.66, -10.48, 6.6], [0.0, -9.53, 8.26], [1.65, -10.48, 9.92], [0.0, -9.52, 13.24], [1.65, -10.48, 14.9], [0.0, -9.52, 16.57], [1.65, -10.48, 19.78], [0.0, -9.52, 21.45], [1.65, -10.48, 23.11], [-0.02, -9.5, 26.36], [1.6, -10.47, 28.0], [0.02, -9.53, 29.75], [0.01, -7.63, 6.6], [-1.65, -6.67, 8.26], [0.0, -7.63, 9.92], [-1.65, -6.67, 13.24], [0.0, -7.62, 14.9], [-1.65, -6.67, 16.57], [0.0, -7.62, 19.78], [-1.65, -6.67, 21.45], [0.0, -7.62, 23.11], [-1.65, -6.64, 26.44], [0.01, -7.61, 28.08], [-1.65, -6.75, 29.82], [-1.64, -4.77, 6.6], [-3.3, -3.82, 8.26], [-1.65, -4.77, 9.92], [-3.3, -3.81, 13.24], [-1.65, -4.76, 14.9], [-3.3, -3.81, 16.57], [-1.65, -4.76, 19.78], [-3.3, -3.81, 21.45], [-1.65, -4.76, 23.11], [-3.32, -3.85, 26.54], [-1.58, -4.79, 28.15], [-3.36, -3.84, 29.75], [-3.29, -1.91, 6.6], [-1.65, -12.39, 8.26], [-3.3, -1.91, 9.92], [-1.65, -12.38, 13.24], [0.0, -13.33, 14.9], [-1.65, -12.38, 16.57], [0.0, -13.33, 19.78], [-1.65, -12.38, 21.45], [0.0, -13.33, 23.11], [-1.67, -12.4, 26.4], [-0.04, -13.28, 28.09], [-1.68, -12.35, 29.81], [-6.59, -13.34, 6.6], [1.65, -6.67, 8.26], [-6.59, -13.34, 9.92], [1.65, -6.67, 13.24], [-6.6, -13.33, 14.9], [1.65, -6.67, 16.57], [-6.6, -13.33, 19.78], [1.65, -6.67, 21.45], [-6.6, -13.33, 23.11], [1.64, -6.67, 26.39], [-6.6, -13.27, 28.07], [1.64, -6.66, 29.8], [-8.24, -10.48, 6.6], [0.0, -3.82, 8.26], [-8.24, -10.48, 9.92], [0.0, -3.81, 13.24], [-8.25, -10.48, 14.9], [0.0, -3.81, 16.57], [-8.25, -10.48, 19.78], [0.0, -3.81, 21.45], [-8.25, -10.48, 23.11], [-0.03, -3.84, 26.39], [-8.32, -10.51, 28.07], [0.06, -3.76, 29.84], [0.01, -1.91, 6.6], [-1.65, -0.96, 8.26], [0.0, -1.91, 9.92], [-1.65, -0.95, 13.24], [0.0, -1.9, 14.9], [-1.65, -0.95, 16.57], [0.0, -1.9, 19.78], [-1.65, -0.95, 21.45], [0.0, -1.9, 23.11], [-1.67, -0.98, 26.37], [0.02, -1.94, 28.03], [-1.59, -0.93, 29.65], [-8.24, -4.77, 6.6], [-6.59, -15.25, 8.26], [-8.24, -4.77, 9.92], [-6.6, -15.24, 13.24], [-4.95, -16.19, 14.9], [-6.6, -15.24, 16.57], [-4.95, -16.19, 19.78], [-6.6, -15.24, 21.45], [-4.95, -16.19, 23.11], [-6.58, -15.22, 26.41], [-8.2, -4.77, 28.06], [-6.6, -15.23, 29.67], [-2.89, -12.94, 44.6], [-7.15, -6.25, 44.6], [-0.07, -6.73, 44.51], [-5.71, -11.82, 44.16], [-4.32, -7.35, 44.16], [-1.31, -11.03, 44.36], [-8.72, -8.17, 44.36], [-6.67, -3.88, 43.88], [1.33, -4.86, 43.71], [-1.45, -8.62, 43.73], [1.23, -10.83, 43.26], [-1.37, -2.65, 43.26], [-4.18, -3.86, 43.04], [-5.85, -15.34, 43.04], [-6.39, -8.7, 42.76], [-3.63, -10.49, 42.76], [1.37, -7.79, 42.48], [-1.51, -5.69, 42.48], [-0.94, -12.32, 41.98], [-9.09, -6.87, 41.98], [-6.18, -5.61, 41.85], [-3.85, -13.58, 41.85], [-6.32, -11.56, 41.38], [-3.71, -7.62, 41.38], [-1.72, -1.02, 41.2], [0.77, -4.41, 40.88], [-0.9, -9.06, 40.88], [-3.7, -5.15, 40.83], [-6.34, -14.03, 40.83], [-5.02, -9.59, 40.5], [-2.06, -3.34, 40.34], [1.92, -10.13, 40.34], [-8.13, -4.76, 39.84], [-1.9, -14.43, 39.84], [-3.17, -11.4, 39.67], [-6.87, -7.79, 39.67], [-1.66, -6.44, 39.36], [1.52, -7.04, 39.36], [-0.13, -1.33, 38.88], [-0.01, -12.14, 38.88], [-5.23, -13.49, 38.55], [-4.81, -5.7, 38.55], [-3.58, -8.72, 38.38], [-6.44, -10.46, 38.38], [0.28, -4.38, 37.92], [-0.41, -9.09, 37.92], [-6.67, -3.88, 37.74], [-2.59, -3.33, 37.38], [2.46, -10.15, 37.38], [-7.98, -8.3, 37.37], [-2.05, -10.88, 37.37], [-0.06, -6.73, 37.06], [-2.05, -13.38, 36.82], [-7.95, -5.84, 36.8], [-5.47, -7.9, 36.36], [-4.54, -11.31, 36.37], [-7.43, -12.53, 36.27], [-2.61, -6.63, 36.23], [0.24, -11.52, 35.88], [-0.36, -2.0, 35.86], [-5.37, -4.82, 35.28], [-4.71, -14.29, 35.48], [-7.56, -9.6, 35.11], [-2.45, -9.58, 35.11], [0.4, -8.41, 34.92], [-0.5, -5.08, 34.88], [-3.03, -3.03, 34.42], [2.94, -10.48, 34.51], [-5.0, -9.68, 34.38], [-2.46, -13.14, 33.72], [-7.51, -6.27, 33.71], [-6.99, -13.7, 34.0], [-2.97, -5.5, 33.85], [-1.72, -1.03, 33.71], [-5.39, -11.94, 33.26], [-4.57, -7.38, 33.44], [-1.51, -7.6, 32.82], [1.43, -5.93, 32.85], [0.19, -2.8, 32.94], [-0.3, -10.67, 33.02], [-4.65, -14.95, 32.44], [-4.92, -4.5, 32.08], [-3.45, -9.9, 32.28], [-6.54, -9.3, 32.29], [-1.75, -4.73, 31.72], [1.75, -8.77, 31.9], [2.98, -11.43, 31.8], [-3.05, -1.92, 31.64]], "relaxed_positions_A": [[-3.29, -13.34, 6.6], [-4.95, -12.39, 8.26], [-3.3, -13.34, 9.92], [-4.95, -12.38, 13.24], [-3.3, -13.33, 14.9], [-4.95, -12.38, 16.57], [-3.3, -13.33, 19.78], [-4.95, -12.38, 21.45], [-3.3, -13.33, 23.11], [-4.95, -12.39, 26.31], [-3.36, -13.21, 28.1], [-5.0, -12.33, 29.84], [-4.94, -10.48, 6.6], [-6.59, -9.53, 8.26], [-4.95, -10.48, 9.92], [-6.6, -9.52, 13.24], [-4.95, -10.48, 14.9], [-6.6, -9.52, 16.57], [-4.95, -10.48, 19.78], [-6.6, -9.52, 21.45], [-4.95, -10.48, 23.11], [-6.65, -9.47, 26.44], [-4.96, -10.58, 28.0], [-6.66, -9.5, 29.53], [-6.59, -7.63, 6.6], [-8.24, -6.67, 8.26], [-6.59, -7.63, 9.92], [-8.25, -6.67, 13.24], [-6.6, -7.62, 14.9], [-8.25, -6.67, 16.57], [-6.6, -7.62, 19.78], [-8.25, -6.67, 21.45], [-6.6, -7.62, 23.11], [-8.25, -6.68, 26.35], [-6.52, -7.41, 28.06], [-8.32, -6.69, 29.76], [-1.64, -10.48, 6.6], [-3.3, -9.53, 8.26], [-1.65, -10.48, 9.92], [-3.3, -9.52, 13.24], [-1.65, -10.48, 14.9], [-3.3, -9.52, 16.57], [-1.65, -10.48, 19.78], [-3.3, -9.52, 21.45], [-1.65, -10.48, 23.11], [-3.31, -9.45, 26.44], [-1.58, -10.52, 28.02], [-3.31, -9.48, 29.58], [-3.29, -7.63, 6.6], [-4.95, -6.67, 8.26], [-3.3, -7.63, 9.92], [-4.95, -6.67, 13.24], [-3.3, -7.62, 14.9], [-4.95, -6.67, 16.57], [-3.3, -7.62, 19.78], [-4.95, -6.67, 21.45], [-3.3, -7.62, 23.11], [-4.98, -6.65, 26.24], [-3.5, -7.43, 28.1], [-5.0, -6.75, 30.15], [-4.94, -4.77, 6.6], [-6.59, -3.82, 8.26], [-4.95, -4.77, 9.92], [-6.6, -3.81, 13.24], [-4.95, -4.76, 14.9], [-6.6, -3.81, 16.57], [-4.95, -4.76, 19.78], [-6.6, -3.81, 21.45], [-4.95, -4.76, 23.11], [-3.27, -15.22, 26.5], [-5.05, -5.03, 28.14], [-3.38, -15.17, 29.85], [1.66, -10.48, 6.6], [0.0, -9.53, 8.26], [1.65, -10.48, 9.92], [0.0, -9.52, 13.24], [1.65, -10.48, 14.9], [0.0, -9.52, 16.57], [1.65, -10.48, 19.78], [0.0, -9.52, 21.45], [1.65, -10.48, 23.11], [-0.05, -9.48, 26.31], [1.59, -10.43, 27.93], [0.03, -9.53, 29.7], [0.01, -7.63, 6.6], [-1.65, -6.67, 8.26], [0.0, -7.63, 9.92], [-1.65, -6.67, 13.24], [0.0, -7.62, 14.9], [-1.65, -6.67, 16.57], [0.0, -7.62, 19.78], [-1.65, -6.67, 21.45], [0.0, -7.62, 23.11], [-1.7, -6.67, 26.48], [0.06, -7.62, 28.04], [-1.64, -6.79, 29.83], [-1.64, -4.77, 6.6], [-3.3, -3.82, 8.26], [-1.65, -4.77, 9.92], [-3.3, -3.81, 13.24], [-1.65, -4.76, 14.9], [-3.3, -3.81, 16.57], [-1.65, -4.76, 19.78], [-3.3, -3.81, 21.45], [-1.65, -4.76, 23.11], [-3.38, -3.86, 26.56], [-1.61, -4.78, 28.15], [-3.42, -3.83, 29.77], [-3.29, -1.91, 6.6], [-1.65, -12.39, 8.26], [-3.3, -1.91, 9.92], [-1.65, -12.38, 13.24], [0.0, -13.33, 14.9], [-1.65, -12.38, 16.57], [0.0, -13.33, 19.78], [-1.65, -12.38, 21.45], [0.0, -13.33, 23.11], [-1.69, -12.4, 26.36], [-0.07, -13.24, 28.07], [-1.72, -12.31, 29.85], [-6.59, -13.34, 6.6], [1.65, -6.67, 8.26], [-6.59, -13.34, 9.92], [1.65, -6.67, 13.24], [-6.6, -13.33, 14.9], [1.65, -6.67, 16.57], [-6.6, -13.33, 19.78], [1.65, -6.67, 21.45], [-6.6, -13.33, 23.11], [1.64, -6.66, 26.32], [-6.59, -13.21, 28.04], [1.62, -6.62, 29.83], [-8.24, -10.48, 6.6], [0.0, -3.82, 8.26], [-8.24, -10.48, 9.92], [0.0, -3.81, 13.24], [-8.25, -10.48, 14.9], [0.0, -3.81, 16.57], [-8.25, -10.48, 19.78], [0.0, -3.81, 21.45], [-8.25, -10.48, 23.11], [-0.1, -3.87, 26.34], [-8.4, -10.54, 28.02], [0.04, -3.75, 29.82], [0.01, -1.91, 6.6], [-1.65, -0.96, 8.26], [0.0, -1.91, 9.92], [-1.65, -0.95, 13.24], [0.0, -1.9, 14.9], [-1.65, -0.95, 16.57], [0.0, -1.9, 19.78], [-1.65, -0.95, 21.45], [0.0, -1.9, 23.11], [-1.69, -0.98, 26.34], [-0.02, -1.98, 27.98], [-1.59, -0.89, 29.58], [-8.24, -4.77, 6.6], [-6.59, -15.25, 8.26], [-8.24, -4.77, 9.92], [-6.6, -15.24, 13.24], [-4.95, -16.19, 14.9], [-6.6, -15.24, 16.57], [-4.95, -16.19, 19.78], [-6.6, -15.24, 21.45], [-4.95, -16.19, 23.11], [-6.55, -15.19, 26.38], [-8.24, -4.83, 28.05], [-6.62, -15.19, 29.64], [-2.82, -12.97, 44.58], [-7.08, -6.28, 44.57], [0.0, -6.76, 44.49], [-5.64, -11.85, 44.14], [-4.25, -7.38, 44.13], [-1.24, -11.06, 44.34], [-8.65, -8.2, 44.34], [-6.6, -3.91, 43.86], [1.4, -4.89, 43.69], [-1.37, -8.65, 43.7], [1.3, -10.86, 43.24], [-1.3, -2.68, 43.24], [-4.11, -3.89, 43.02], [-5.78, -15.37, 43.01], [-6.32, -8.73, 42.74], [-3.56, -10.52, 42.73], [1.45, -7.82, 42.46], [-1.44, -5.72, 42.45], [-0.87, -12.35, 41.96], [-9.02, -6.9, 41.96], [-6.11, -5.64, 41.83], [-3.78, -13.61, 41.83], [-6.25, -11.59, 41.35], [-3.64, -7.65, 41.36], [-1.64, -1.05, 41.18], [0.84, -4.44, 40.85], [-0.83, -9.09, 40.86], [-3.63, -5.18, 40.81], [-6.27, -14.06, 40.81], [-4.95, -9.62, 40.47], [-1.99, -3.37, 40.32], [1.99, -10.16, 40.32], [-8.06, -4.79, 39.81], [-1.83, -14.46, 39.81], [-3.09, -11.44, 39.65], [-6.8, -7.82, 39.65], [-1.59, -6.47, 39.34], [1.59, -7.07, 39.34], [-0.06, -1.36, 38.86], [0.07, -12.17, 38.86], [-5.16, -13.52, 38.53], [-4.73, -5.73, 38.53], [-3.51, -8.76, 38.36], [-6.37, -10.49, 38.36], [0.35, -4.41, 37.89], [-0.34, -9.12, 37.9], [-6.6, -3.91, 37.71], [-2.52, -3.36, 37.36], [2.53, -10.18, 37.36], [-7.91, -8.33, 37.34], [-1.98, -10.91, 37.35], [0.01, -6.76, 37.04], [-1.99, -13.4, 36.75], [-7.88, -5.87, 36.75], [-5.41, -7.92, 36.31], [-4.47, -11.32, 36.34], [-7.33, -12.55, 36.23], [-2.56, -6.68, 36.2], [0.35, -11.54, 35.89], [-0.32, -2.04, 35.86], [-5.32, -4.9, 35.26], [-4.58, -14.34, 35.35], [-7.52, -9.64, 35.08], [-2.37, -9.62, 35.1], [0.49, -8.43, 34.91], [-0.48, -5.09, 34.86], [-3.03, -3.03, 34.38], [3.03, -10.54, 34.45], [-4.93, -9.62, 34.32], [-2.42, -13.01, 33.63], [-7.47, -6.3, 33.62], [-6.91, -13.75, 33.96], [-2.94, -5.52, 33.85], [-1.67, -1.07, 33.69], [-5.36, -11.92, 33.29], [-4.52, -7.36, 33.2], [-1.4, -7.62, 32.81], [1.43, -5.97, 32.79], [0.23, -2.84, 32.88], [-0.24, -10.68, 33.04], [-4.79, -14.87, 32.29], [-5.01, -4.42, 32.08], [-3.36, -10.03, 32.18], [-6.48, -9.28, 32.16], [-1.75, -4.77, 31.71], [1.77, -8.79, 31.88], [2.97, -11.5, 31.75], [-3.01, -1.87, 31.59]], "largest_force_eV_per_A": 0.066}, "run_times": ["structure search with the learned potential PET-MAD and D3 (256 atoms): 374 s on 16 vCPUs (AMD EPYC).", "r²SCAN+rVV10 potentials and edges of a bulk crystal in our DFT code (6 atoms): 6 s on 16 vCPUs (AMD EPYC).", "HSE06 band edges of a bulk crystal in our DFT code (6 atoms): 15 s on 16 vCPUs (AMD EPYC).", "r²SCAN+rVV10 relaxation of a slab in our DFT code, 7 runs (88 to 256 atoms): 175 to 3,500 s each on 16 vCPUs (AMD EPYC).", "r²SCAN+rVV10 single point of a slab in our DFT code, 3 runs (256 atoms): 452 to 602 s each on 60 vCPUs (AMD EPYC, Intel Xeon).", "r²SCAN+rVV10 single point of a slab in our DFT code, 4 runs (88 to 168 atoms): 79 to 347 s each on 16 vCPUs (AMD EPYC)."]}